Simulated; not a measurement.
{"series": "Defects on a site of O in crystalline InGaZnO4 with Ga and Zn ordered, at the charge 0", "what_changes": "the guest", "about": "These values are gathered from the members' own records, and the series may have further members that aren't given here. A pair of members is compared in the methods that have both. The methods disagree on it if two put it in opposite orders, each by more than any stated margin, and it's otherwise too close to tell if one is within that margin. Signs are counted likewise. A percentage is null where the mean size is within the margin. Agreement between methods doesn't show that they're right.", "quantities": [{"quantity": "the relaxation volume, in Å³", "methods_and_checks": ["Plane-wave PAW DFT, from supercells' stresses, with each method on its own lattice. Against measurements, and as a share of their mean size, HSE06 missed the volumes of 12 dopants in Si, Ge, GaAs and diamond by 20% on average, the pressure shifts of 16 levels in Si, Ge, GaAs and InP by 19%, and the traceless dipoles of 6 defects in Si and diamond by 26%, with every clear sign right. Most of those levels' shifts are largely the band's own. No other host was checked, and so no oxide or nitride."], "members": [{"member": "N on a site of O", "HSE06": 2.5, "DD-r²SCAN": 2.5, "r²SCAN": 1.9}, {"member": "S on a site of O", "HSE06": 14.4, "DD-r²SCAN": 14.0, "r²SCAN": 14.0}, {"member": "Se on a site of O", "HSE06": 18.9, "DD-r²SCAN": 18.2, "r²SCAN": 18.2}, {"member": "a vacancy of O", "HSE06": -4.4, "DD-r²SCAN": -4.6, "r²SCAN": -5.1}], "agreement": {"margin": 0.7, "all methods": {"on_each_member's_sign": {"agree": 4, "disagree": 0}, "on_each_pair's_order": {"agree": 6, "disagree": 0}}, "DD-r²SCAN against HSE06": {"on_each_member's_sign": {"agree": 4, "disagree": 0}, "on_each_pair's_order": {"agree": 6, "disagree": 0}, "mean_difference": -0.325, "mean_absolute_difference_as_percent_of_the_mean_size": 3.2, "mean_absolute_difference_in_changes_between_members_as_percent_of_their_mean_size": 2.8}, "r²SCAN against HSE06": {"on_each_member's_sign": {"agree": 4, "disagree": 0}, "on_each_pair's_order": {"agree": 6, "disagree": 0}, "mean_difference": -0.6, "mean_absolute_difference_as_percent_of_the_mean_size": 6.0, "mean_absolute_difference_in_changes_between_members_as_percent_of_their_mean_size": 1.2}}}]}